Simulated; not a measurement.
{"formula": "Ti4Ru", "space_group": "R-3m", "property": "plasma frequency and Fermi velocity", "method": {"name": "r²SCAN", "program": "The DFT code and BoltzTraP2 26.3.1", "known_error": "In our tests on 28 metals, its plasma frequencies missed the measured ones by 13% in the median and were mostly too high, most of all in the magnets Fe and FeSn, at 1.7 and 2.6 times the measured."}, "notes": ["BoltzTraP2 interpolated the bands from 2000 irreducible k-points. The sums over the Fermi surface are at 300 K, without spin–orbit coupling. The plasma frequency is Drude's, unscreened. All electrons are taken to have one mean free path λ, which isn't calculated. Correlations that make electrons heavier are left out."], "structure": {"cell": {"a": 4.46, "c": 13.868}, "sites": [["Ti", "6c", 0, 0, 0.1814], ["Ti", "6c", 0, 0, 0.3974], ["Ru", "3a", 0, 0, 0]], "relaxed_in": "r²SCAN", "starting_structure": "a guess, made by putting other elements into another crystal's structure, and relaxing or resizing it with learned potentials"}, "values": {"plasma_frequency_eV": 3.33, "rms_fermi_velocity_1e5_m_per_s": 2.76, "resistivity_times_mean_free_path_1e-16_ohm_m2": 13.5, "lowest_plasma_frequency_eV": 3.26, "highest_plasma_frequency_eV": 3.36, "resistivity_times_mean_free_path_along_best_axis_1e-16_ohm_m2": 12.5, "resistivity_times_mean_free_path_along_worst_axis_1e-16_ohm_m2": 16.3}, "ground_state": {"method": "r²SCAN", "program": "dft", "energy_above_hull_meV_per_atom": 0, "magnetic_order": "none"}, "notes_on_the_results": {"notes": ["The plasma frequency is 3.36 eV in the ab plane and 3.26 along c, with a root mean square of 3.33.", "The resistivity times λ is 12.5 × 10⁻¹⁶ Ω m² in the ab plane and 16.3 along c, with a harmonic mean of 13.5."]}, "run_times": {"this_property": ["r²SCAN single point with band energies, 5 runs (5 atoms, 675 k-points): from 9 s to 19 s (both of those: bands at 320 k-points) on 4 vCPUs (AMD EPYC), summing to 65 s.", "r²SCAN single point with band energies, 2 runs (5 atoms, 675 k-points): 10 s (bands at 765 k-points) and 23 s (bands at 2,000 k-points) on 16 vCPUs (AMD EPYC).", "BoltzTraP2, band interpolation and Boltzmann transport, 4 runs (5 atoms, 4 bands): from 4 s (111 irreducible k-points) to 20 s (2,000 irreducible k-points) on 4 vCPUs (AMD EPYC), summing to 34 s.", "Together these used 15 vCPU-minutes."]}}